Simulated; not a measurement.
{"formula": "BiMoO4F", "space_group": "P2_1/c", "property": "elastic stiffness", "method": {"name": "r²SCAN, from the stresses under strains of about 1% with the atoms relaxed, at 0 K", "program": "dft", "known_error": "In our tests of r²SCAN on semiconductors and insulators without moments, the bulk modulus was typically 6% from the measured one (167 crystals), and the shear modulus 4%, mostly too high (57)."}, "notes": ["The constants are the independent ones, in Voigt's notation, with x along a and y in the plane of a and b.", "The first three moduli are a polycrystal's, as Hill's means of Reuss's and Voigt's bounds, and they give the sound speeds and the Debye temperature. The hydrostatic bulk modulus is a single crystal's, in the limit of zero pressure. The minimum conductivity is Cahill's estimate of what vibrations alone would carry in the same solid fully disordered, at high temperature, and isn't the crystal's.", "An elastically stable crystal can still have unstable vibrations.", "The values leave out spin–orbit coupling.", "The remaining notes are on the crystal's structure and ground state.", "With spin–orbit coupling a gap in r²SCAN is usually too narrow, so it needn't be nearer the real one than the gap without."], "values": {"bulk_modulus_GPa": 63.0, "shear_modulus_GPa": 27.7, "young_modulus_GPa": 72.5, "poisson_ratio": 0.31, "elastically_stable": true, "elastic_constants_GPa": {"C11": 93.0, "C12": 53.4, "C13": 47.1, "C22": 98.6, "C23": 32.5, "C33": 110, "C44": 23.1, "C55": 34.7, "C66": 30.3, "C15": 0.8, "C25": 6.9, "C35": -2.2, "C46": 6.0}, "density_g_per_cm3": 6.07, "hydrostatic_bulk_modulus_GPa": 62.9, "bulk_modulus_bounds_GPa": [62.9, 63.1], "shear_modulus_bounds_GPa": [26.5, 28.9], "universal_anisotropy_index": 0.45, "bulk_over_shear_modulus": 2.27, "young_moduli_along_x_y_z_GPa": [55.3, 66.3, 85.8], "linear_compressibilities_along_x_y_z_per_TPa": [4.67, 5.93, 5.3], "longitudinal_sound_speed_km_per_s": 4.06, "transverse_sound_speed_km_per_s": 2.14, "mean_sound_speed_km_per_s": 2.39, "debye_temperature_K": 287, "minimum_lattice_thermal_conductivity_W_per_m_K": 0.76}, "structure": {"cell": {"a": 5.309, "b": 12.656, "c": 6.876, "beta": 113.35}, "sites": [["Bi", "4e", 0.1326, 0.0584, 0.3005], ["Mo", "4e", 0.4283, 0.1441, 0.8711], ["O", "4e", 0.2033, 0.0662, 0.9518], ["O", "4e", 0.2584, 0.6557, 0.4125], ["O", "4e", 0.3016, 0.2282, 0.2918], ["O", "4e", 0.4874, 0.076, 0.6647], ["F", "4e", 0.0696, 0.5976, 0.9823]], "relaxed_in": "r²SCAN", "starting_structure": "a guess, made by putting other elements into another crystal's structure, and relaxing or resizing it with learned potentials"}, "ground_state": {"method": "r²SCAN", "program": "dft", "energy_above_hull_meV_per_atom": 0, "magnetic_order": "none"}, "notes_on_the_results": {"notes": ["The remaining notes are on the crystal's structure and ground state.", "Without spin–orbit coupling, a wide gap in r²SCAN of an oxide of Bi is typically within about 10% of the measured edge of absorption."]}, "run_times": {"this_property": ["r²SCAN relaxation in a fixed cell for the elastic constants, 9 runs (28 atoms, 48 k-points): from 17 s to 92 s (both of those: 7 steps) on 16 vCPUs, summing to 6.6 min."]}}